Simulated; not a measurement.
{"formula": "Hf3Ni2Cu4", "space_group": "P-62m", "property": "plasma frequency and Fermi velocity", "method": {"name": "r²SCAN", "program": "The DFT code and BoltzTraP2 26.3.1", "known_error": "In our tests on 28 metals, its plasma frequencies missed the measured ones by 13% in the median and were mostly too high, most of all in the magnets Fe and FeSn, at 1.7 and 2.6 times the measured."}, "notes": ["BoltzTraP2 interpolated the bands from 336 irreducible k-points. The sums over the Fermi surface are at 300 K, without spin–orbit coupling. The plasma frequency is Drude's, unscreened. All electrons are taken to have one mean free path λ, which isn't calculated. Correlations that make electrons heavier are left out."], "values": {"plasma_frequency_eV": 3.84, "rms_fermi_velocity_1e5_m_per_s": 4.11, "resistivity_times_mean_free_path_1e-16_ohm_m2": 14.3, "lowest_plasma_frequency_eV": 2.78, "highest_plasma_frequency_eV": 5.38, "resistivity_times_mean_free_path_along_best_axis_1e-16_ohm_m2": 8.2, "resistivity_times_mean_free_path_along_worst_axis_1e-16_ohm_m2": 22.9}, "structure": {"cell": {"a": 6.74, "c": 3.334}, "sites": [["Hf", "3f", 0.4092, 0, 0], ["Ni", "2d", "1/3", "2/3", 0.5], ["Cu", "1a", 0, 0, 0], ["Cu", "3g", 0.7408, 0, 0.5]], "relaxed_in": "r²SCAN", "starting_structure": "a guess, made by putting other elements into another crystal's structure, and relaxing or resizing it with learned potentials"}, "ground_state": {"method": "r²SCAN", "program": "dft", "energy_above_hull_meV_per_atom": 8, "magnetic_order": "none"}, "notes_on_the_results": {"notes": ["The plasma frequency is 2.78 eV in the ab plane and 5.38 along c, with a root mean square of 3.84. On their own k-mesh, these sums have 0.49 states per eV and atom at the Fermi level.", "The resistivity times λ is 22.9 × 10⁻¹⁶ Ω m² in the ab plane and 8.20 along c, with a harmonic mean of 14.3."]}, "run_times": {"this_property": ["r²SCAN single point with band energies, 2 runs (9 atoms, 432 k-points): 32 s (bands at 64 k-points) and 48 s (bands at 154 k-points) on 4 vCPUs (AMD EPYC).", "r²SCAN single point with band energies, 3 runs (9 atoms, 432 k-points): from 23 s (bands at 336 k-points) to 33 s (bands at 320 k-points) on 16 vCPUs (AMD EPYC), summing to 80 s.", "BoltzTraP2, band interpolation and Boltzmann transport, 3 runs (9 atoms, 7 bands): from 4 s (64 irreducible k-points) to 6 s (154 irreducible k-points) on 4 vCPUs (AMD EPYC), summing to 15 s.", "Together these used 28 vCPU-minutes."]}}